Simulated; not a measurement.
{"formula": "GeAsTe", "space_group": "Pnna", "property": "effective masses", "method": {"name": "r²SCAN+rVV10 without spin–orbit coupling or phonons, as the bare bands' conductivity masses, averaged over each edge's carriers at 300 K", "program": "The DFT code and BoltzTraP2 26.3.1", "known_error": "In our tests against HSE06 with spin–orbit coupling, r²SCAN's mean masses were 8% off for the electrons of 12 semiconductors and 13% off for the holes of nine, which were mostly too light."}, "notes": ["The layers lie in the ab plane.", "A carrier's mass is the harmonic mean over directions.", "The distance to the next band is the least at one k-point, among the states within 0.1 eV of the edge.", "Spin–orbit coupling on its heavy atoms can change the masses markedly.", "Coordinates of k are in the reciprocal axes of the conventional cell.", "The remaining notes are on the crystal's structure and ground state.", "Without spin–orbit coupling, a narrow gap in r²SCAN+rVV10 of a compound of Sb, Te, Hg or Tl can be too wide as well as too narrow."], "caution": "Some of these results are doubtful; see the notes after them.", "values": {"electron_mass_mₑ": 0.57, "electron_masses_by_direction_mₑ": {"along c": 0.4, "along a": 0.42, "along b": 2.3}, "electron_mass_within_layers_mₑ": 0.72, "electron_density_of_states_mass_mₑ": 0.96, "effective_density_of_conduction_states_at_300_K_per_cm3": 2.4e+19, "conduction_bottom_at": "near k = (0, 0.17, 0)", "distance_to_the_next_conduction_band_eV": 0.05, "hole_mass_mₑ": 1.6, "hole_masses_by_direction_mₑ": {"along c": 1.3, "along b": 1.4, "along a": 2.4}, "hole_mass_within_layers_mₑ": 1.8, "hole_density_of_states_mass_mₑ": 4.7, "effective_density_of_valence_states_at_300_K_per_cm3": 2.5e+20, "valence_top_at": "near k = (0.43, 0.11, 0.5)", "distance_to_the_next_valence_band_eV": 0.0}, "structure": {"cell": {"a": 5.294, "b": 10.399, "c": 12.845}, "sites": [["Ge", "4c", 0.25, 0, 0.2286], ["Ge", "4d", 0.7267, 0.25, 0.25], ["As", "8e", 0.0739, 0.5784, 0.853], ["Te", "8e", 0.0664, 0.668, 0.3974]], "relaxed_in": "r²SCAN+rVV10", "starting_structure": "a guess, made by putting other elements into another crystal's structure, and relaxing or resizing it with learned potentials"}, "ground_state": {"method": "r²SCAN+rVV10", "program": "dft", "energy_above_hull_meV_per_atom": 13, "magnetic_order": "none"}, "notes_on_the_results": {"notes": ["HSE06 puts the conduction bottom at Γ, so the electrons' masses may differ from these."]}, "run_times": {"this_property": ["r²SCAN+rVV10 single point with band energies, 6 runs (24 atoms, 16 k-points): from 21 s (bands at 22 k-points) to 1.9 min (bands at 247 k-points) on 16 vCPUs (AMD EPYC), summing to 7.7 min.", "r²SCAN+rVV10 single point with band energies (24 atoms, 16 k-points, bands at 2 k-points): 29 s on 4 vCPUs (AMD EPYC).", "BoltzTraP2, band interpolation and Boltzmann transport (24 atoms, 7 bands, 625 irreducible k-points): 10 s on 4 vCPUs (AMD EPYC).", "Together these used 2.1 vCPU-hours."]}}